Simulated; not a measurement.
{"formula": "Mg3Ir8B6", "space_group": "Fmmm", "property": "orbital make-up of the electronic states", "method": {"name": "r²SCAN, with Löwdin's projections of the states", "program": "our DFT code", "known_error": "In our tests on 61 crystals, our DFT code and VASP agreed within 0.05 eV on a centre and 1 point on a share nine times in ten, but another choice of orbitals often changes a share by 10 to 60% of itself, and typically moves a centre by 0.1 eV, or by 0.3 for an early metal's d and 0.7 for a metal's p."}, "notes": ["Our DFT code projects the states on free atoms' orbitals, made orthogonal by Löwdin's method, and our own script averages over energy, so counts and shares are approximate.", "A shell's centre is the mean energy of the middle 80% of its filled states, over all its element's atoms, and its marks are the means around their 10% and 90% points. Its count includes its share of the bonds, so a formally empty shell has one too.", "Energies are from the Fermi level, and states are counted down to −12 eV, or −17 for B 2p. A shell may have gaps between its marks, so its centre is a mean and needn't be a level. Weight in a distant band can pull a mark far out, and the centre too.", "Densities of states are of both spins, and are converged to about 5%, except beside narrow peaks and in dips. Those at the Fermi level are averaged over about 0.1 eV, so beside a steep edge they take in its tail.", "The rest of the states lies in shells that aren't named, such as most elements' outer s, or in no orbital, as between the atoms. Most metals' empty p shells aren't projected on, so their neighbours' counts and shares take in part of that weight.", "These states are calculated without spin–orbit coupling, which would split Ir 5d."], "structure": {"cell": {"a": 5.469, "b": 9.452, "c": 17.009}, "sites": [["Mg", "4a", 0, 0, 0], ["Mg", "8i", 0, 0, 0.1724], ["Ir", "8f", 0.25, 0.25, 0.25], ["Ir", "8i", 0, 0, 0.4163], ["Ir", "16j", 0.25, 0.25, 0.0862], ["B", "8h", 0, 0.3255, 0], ["B", "16m", 0, 0.1457, 0.3238]], "relaxed_in": "r²SCAN", "starting_structure": "a guess, made by putting other elements into a known structure and scaling its cell"}, "values": {"filled_shells": {"Ir 5d": {"electrons_per_atom": 8.0, "centre_eV": -3.69, "lower_mark_eV": -7.1, "upper_mark_eV": -1.1}, "B 2p": {"electrons_per_atom": 2.6, "centre_eV": -4.99, "lower_mark_eV": -7.9, "upper_mark_eV": -1.5}}, "states_at_the_fermi_level_per_eV_per_atom": 0.16, "mean_states_per_eV_per_atom_in_ranges_from_the_fermi_level": {"−1.5 to 0 eV": 0.55, "−0.3 to 0 eV": 0.18, "0 to 0.3 eV": 0.18, "0 to 1.5 eV": 0.2}, "shares_at_the_fermi_level_percent": {"Ir 5d": 66, "B 2p": 17, "the rest": 18}, "states_at_the_fermi_level_per_eV_per_atom_of_its_element": {"Ir 5d": 0.23, "B 2p": 0.077}}, "ground_state": {"method": "r²SCAN", "program": "our DFT code", "energy_above_hull_meV_per_atom": 7, "magnetic_order": "none"}, "notes_on_the_results": {"notes": ["Within 1.5 eV of the Fermi level the density of states, per eV and atom and averaged over about 0.1 eV, is highest (0.90) at −1.05 eV. Within 1.5 eV of the Fermi level it is lowest (0.092) at +0.70 eV."]}, "run_times": {"this_property": ["Our DFT code, r²SCAN single point with density of states (17 atoms, 8×8×8 k-mesh, 15×15×15 k-mesh for the density of states): 2.7 min on 16 vCPUs (Intel Xeon)."]}}